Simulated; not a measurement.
{"series": "Adsorption of the hydrogen halides on a free monolayer of MoS₂", "what_changes": "the halogen", "about": "These values are gathered from the members' own records, and the series may have further members that aren't given here. A pair of members is compared in the methods that have both. The methods disagree on it if two put it in opposite orders, each by more than any stated margin, and it's otherwise too close to tell if one is within that margin. Signs are counted likewise. A percentage is null where the mean size is within the margin. Agreement between methods doesn't show that they're right.", "quantities": [{"quantity": "adsorption energy, in eV", "methods_and_checks": ["Plane-wave PAW DFT, with one adsorbate in a periodic slab's cell. A learned potential proposed the poses, r²SCAN+rVV10 relaxed the best, and the other functionals took its lowest structure, which they relaxed again on metals and left as it was elsewhere, so another form may be lower in them. Each value is for the lowest structure found in which the adsorbate stays whole, counted from the clean slab and the free adsorbate, and is negative for binding. A member that reacted in every start, or in effect in its lowest structure, is missing. Reactions weren't searched for and no barrier was calculated, so a member with no remark on a lower product may be only metastable too. Members can also differ in their cell, as each one's coverage shows, and unlike surfaces in their slab's thickness and in how fully they're ended."], "members": [{"member": "HF", "note": "0.7 per nm²; hydrogen-bonded; its class is unchecked against measurements", "r²SCAN+rVV10": -0.16, "rev-vdW-DF2": -0.14, "RPBE-D3": -0.14, "HSE06-D3": -0.16, "ωB97M-V": -0.13}, {"member": "HCl", "note": "0.7 per nm²; hydrogen-bonded; its class is unchecked against measurements", "r²SCAN+rVV10": -0.16, "rev-vdW-DF2": -0.16, "RPBE-D3": -0.19, "HSE06-D3": -0.23, "ωB97M-V": -0.16}, {"member": "HBr", "note": "0.7 per nm²; hydrogen-bonded; its class is unchecked against measurements", "r²SCAN+rVV10": -0.17, "rev-vdW-DF2": -0.18, "RPBE-D3": -0.21, "HSE06-D3": -0.28, "ωB97M-V": -0.18}, {"member": "HI", "note": "0.7 per nm²; no bond to the surface; its class is unchecked against measurements", "r²SCAN+rVV10": -0.2, "rev-vdW-DF2": -0.2, "RPBE-D3": -0.22, "HSE06-D3": -0.35, "ωB97M-V": -0.23}], "agreement": {"margin": 0.05, "all methods": {"on_each_member's_sign": {"agree": 4, "disagree": 0}, "on_each_pair's_order": {"agree": 0, "disagree": 0, "too_close_to_tell": 6}}, "rev-vdW-DF2 against r²SCAN+rVV10": {"on_each_member's_sign": {"agree": 4, "disagree": 0}, "on_each_pair's_order": {"agree": 0, "disagree": 0, "too_close_to_tell": 6}, "mean_difference": 0.0025, "mean_absolute_difference_as_percent_of_the_mean_size": 4.3, "mean_absolute_difference_in_changes_between_members_as_percent_of_their_mean_size": null}, "RPBE-D3 against r²SCAN+rVV10": {"on_each_member's_sign": {"agree": 4, "disagree": 0}, "on_each_pair's_order": {"agree": 0, "disagree": 0, "too_close_to_tell": 6}, "mean_difference": -0.0175, "mean_absolute_difference_as_percent_of_the_mean_size": 15.9, "mean_absolute_difference_in_changes_between_members_as_percent_of_their_mean_size": null}, "HSE06-D3 against r²SCAN+rVV10": {"on_each_member's_sign": {"agree": 4, "disagree": 0}, "on_each_pair's_order": {"agree": 0, "disagree": 0, "too_close_to_tell": 6}, "mean_difference": -0.0825, "mean_absolute_difference_as_percent_of_the_mean_size": 47.8, "mean_absolute_difference_in_changes_between_members_as_percent_of_their_mean_size": null}, "ωB97M-V against r²SCAN+rVV10": {"on_each_member's_sign": {"agree": 4, "disagree": 0}, "on_each_pair's_order": {"agree": 0, "disagree": 0, "too_close_to_tell": 6}, "mean_difference": -0.0025, "mean_absolute_difference_as_percent_of_the_mean_size": 10.1, "mean_absolute_difference_in_changes_between_members_as_percent_of_their_mean_size": null}}}]}